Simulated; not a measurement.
{"formula": "Mg4VPt15", "space_group": "P4/mmm", "property": "orbital make-up of the electronic states", "method": {"name": "r²SCAN, with Löwdin's projections of the states", "program": "our DFT code", "known_error": "In our tests on 61 crystals, our DFT code and VASP agreed within 0.05 eV on a centre and 1 point on a share nine times in ten, but another choice of orbitals often changes a share by 10 to 60% of itself, and typically moves a centre by 0.1 eV, or by 0.3 for an early metal's d and 0.7 for a metal's p."}, "notes": ["Our DFT code projects the states on free atoms' orbitals, made orthogonal by Löwdin's method, and our own script averages over energy, so counts and shares are approximate.", "A shell's centre is the mean energy of the middle 80% of its filled states, over all its element's atoms, and its marks are the means around their 10% and 90% points. Its count includes its share of the bonds, so a formally empty shell has one too.", "Energies are from the Fermi level, and states are counted down to −12 eV, or −17 for V 3d. A shell may have gaps between its marks, so its centre is a mean and needn't be a level. Weight in a distant band can pull a mark far out, and the centre too.", "Densities of states are of both spins, and are converged to about 5%, except beside narrow peaks and in dips. Those at the Fermi level are averaged over about 0.1 eV, so beside a steep edge they take in its tail.", "The rest of the states lies in shells that aren't named, such as most elements' outer s, or in no orbital, as between the atoms. Most metals' empty p shells aren't projected on, so their neighbours' counts and shares take in part of that weight.", "These states are calculated without spin–orbit coupling, which would split Pt 5d.", "The remaining notes are on the crystal's structure and ground state.", "r²SCAN can give a metal moments that are too large, or that the real one lacks, and can choose the wrong order."], "caution": "The crystal's structure or ground state is in some doubt; see the notes after the results.", "structure": {"cell": {"a": 3.917, "c": 19.607}, "sites": [["Mg", "2g", 0, 0, 0.2002], ["Mg", "2g", 0, 0, 0.3993], ["V", "1a", 0, 0, 0], ["Pt", "1c", 0.5, 0.5, 0], ["Pt", "2e", 0, 0.5, 0.5], ["Pt", "2h", 0.5, 0.5, 0.1981], ["Pt", "2h", 0.5, 0.5, 0.3996], ["Pt", "4i", 0, 0.5, 0.0964], ["Pt", "4i", 0, 0.5, 0.2992]], "relaxed_in": "r²SCAN", "starting_structure": "a guess, made by putting other elements into another crystal's structure, and relaxing or resizing it with learned potentials"}, "values": {"filled_shells": {"V 3d": {"electrons_per_atom": 3.8, "centre_eV": -2.47, "lower_mark_eV": -5.9, "upper_mark_eV": -0.3}, "Pt 5d": {"electrons_per_atom": 9.0, "centre_eV": -3.45, "lower_mark_eV": -5.8, "upper_mark_eV": -1.1}}, "states_at_the_fermi_level_per_eV_per_atom": 0.84, "mean_states_per_eV_per_atom_in_ranges_from_the_fermi_level": {"−1.5 to 0 eV": 0.83, "−0.3 to 0 eV": 0.82, "0 to 0.3 eV": 0.76, "0 to 1.5 eV": 0.48}, "shares_at_the_fermi_level_percent": {"Pt 5d": 74, "V 3d": 9, "the rest": 17}, "states_at_the_fermi_level_per_eV_per_atom_of_its_element": {"V 3d": 1.51, "Pt 5d": 0.83}}, "ground_state": {"method": "r²SCAN", "program": "our DFT code", "energy_above_hull_meV_per_atom": 1, "magnetic_order": "antiferromagnetic", "kind_of_order_is_decided_in_this_method": false}, "notes_on_the_results": {"notes": ["Within 1.5 eV of the Fermi level the density of states, per eV and atom and averaged over about 0.1 eV, is highest (1.44) at the lower end of that range. Within 1.5 eV of the Fermi level it is lowest (0.25) at +1.20 eV.", "The remaining notes are on the crystal's structure and ground state.", "The magnetic order is undecided, since the lowest states are too close to rank with confidence."]}, "run_times": {"this_property": ["Our DFT code, r²SCAN single point with density of states (40 atoms, 7×7×7 k-mesh, 12×12×12 k-mesh for the density of states, spin-polarised): 9.8 min on 16 vCPUs (AMD EPYC)."]}}